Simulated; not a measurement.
{"series": "Wet etching by water, helped by acetic acid, with 3 further water molecules: Si–OSi(OH)₃, with OH or CH₃ on the centre", "what_changes": "the number of CH₃ groups on the centre", "about": "These values are gathered from the members' own records, and the series may have further members that aren't given here. A pair of members is compared in the methods that have both. The methods disagree on it if two put it in opposite orders, each by more than any stated margin, and it's otherwise too close to tell if one is within that margin. Signs are counted likewise. A percentage is null where the mean size is within the margin. Agreement between methods doesn't show that they're right.", "quantities": [{"quantity": "the free-energy barrier at 25 °C, in kJ/mol, as the largest rise from the separate reactants, their complex or an intermediate", "methods_and_checks": ["Each cluster is a free molecule, whose name gives the bond that breaks after a dash, or as atoms 1 and 2 of its SMILES, and one step's rate isn't a film's etch rate. The functionals' values are def2-TZVPD single points by PySCF 2.15.1, in SMD water unless another continuum is named, on B3LYP-D4's structures, which a learned potential proposed, and with B3LYP-D4's vibrations. Any CCSD(T) is Psi4 1.11's DLPNO, with MP2's correction to the basis limit and ωB97M-V's solvation. The separate reactants are the cluster alone, and the etchant with its waters, each at 1 mol/L but for water, which is pure. Every method's barrier is along the path whose top is the lowest found by ωB97M-V, though it may start from a minimum beside that path, and every method's highest free energy is on that same path, which needn't be the lowest by the other methods. These calculations missed their check against measurements. ωB97M-V's barriers are 13 kJ/mol (17%) off on average for molecules in water, and order 49 of 53 clearly different pairs rightly, but its differences are about as far off as the measured ones are large. Against films' etch rates it's 27 kJ/mol (30%) off for Si, Ge and their compounds, and 44 (54%) too low for metals' oxides. It orders only 24 of 35 clear pairs of films rightly, and wrongly makes nitride faster than silica in dilute HF, and Ge slower than Si in H₂O₂.", "Water's own path also runs in such a bath, so a barrier above water's doesn't mean that this etchant slows the step."], "members": [{"member": "Si(OH)₃–OSi(OH)₃", "note": "Associative.", "ωB97M-V": 90.8, "PBE0-D3(BJ)": 83.1, "r²SCAN-D4": 72.6, "LC-ωPBE-D3(BJ)": 89.5, "ωB97M-V in C-PCM": 92.7}, {"member": "Si(CH₃)₃–OSi(OH)₃", "note": "Direct.", "ωB97M-V": 95.5, "PBE0-D3(BJ)": 96.2, "r²SCAN-D4": 90.8, "LC-ωPBE-D3(BJ)": 97.5, "ωB97M-V in C-PCM": 99.9}], "agreement": {"margin": 4.0, "all methods": {"on_each_member's_sign": {"agree": 2, "disagree": 0}, "on_each_pair's_order": {"agree": 1, "disagree": 0}}, "PBE0-D3(BJ) against ωB97M-V": {"on_each_member's_sign": {"agree": 2, "disagree": 0}, "on_each_pair's_order": {"agree": 1, "disagree": 0}, "mean_difference": -3.5, "mean_absolute_difference_as_percent_of_the_mean_size": 4.5, "mean_absolute_difference_in_changes_between_members_as_percent_of_their_mean_size": 178.7}, "r²SCAN-D4 against ωB97M-V": {"on_each_member's_sign": {"agree": 2, "disagree": 0}, "on_each_pair's_order": {"agree": 1, "disagree": 0}, "mean_difference": -11.5, "mean_absolute_difference_as_percent_of_the_mean_size": 12.3, "mean_absolute_difference_in_changes_between_members_as_percent_of_their_mean_size": 287.2}, "LC-ωPBE-D3(BJ) against ωB97M-V": {"on_each_member's_sign": {"agree": 2, "disagree": 0}, "on_each_pair's_order": {"agree": 1, "disagree": 0}, "mean_difference": 0.35, "mean_absolute_difference_as_percent_of_the_mean_size": 1.8, "mean_absolute_difference_in_changes_between_members_as_percent_of_their_mean_size": 70.2}, "ωB97M-V in C-PCM against ωB97M-V": {"on_each_member's_sign": {"agree": 2, "disagree": 0}, "on_each_pair's_order": {"agree": 1, "disagree": 0}, "mean_difference": 3.15, "mean_absolute_difference_as_percent_of_the_mean_size": 3.4, "mean_absolute_difference_in_changes_between_members_as_percent_of_their_mean_size": 53.2}}}, {"quantity": "the path's highest free energy above the separate reactants at 25 °C, in kJ/mol", "methods_and_checks": ["Each cluster is a free molecule, whose name gives the bond that breaks after a dash, or as atoms 1 and 2 of its SMILES, and one step's rate isn't a film's etch rate. The functionals' values are def2-TZVPD single points by PySCF 2.15.1, in SMD water unless another continuum is named, on B3LYP-D4's structures, which a learned potential proposed, and with B3LYP-D4's vibrations. Any CCSD(T) is Psi4 1.11's DLPNO, with MP2's correction to the basis limit and ωB97M-V's solvation. The separate reactants are the cluster alone, and the etchant with its waters, each at 1 mol/L but for water, which is pure. Every method's barrier is along the path whose top is the lowest found by ωB97M-V, though it may start from a minimum beside that path, and every method's highest free energy is on that same path, which needn't be the lowest by the other methods. These calculations missed their check against measurements. ωB97M-V's barriers are 13 kJ/mol (17%) off on average for molecules in water, and order 49 of 53 clearly different pairs rightly, but its differences are about as far off as the measured ones are large. Against films' etch rates it's 27 kJ/mol (30%) off for Si, Ge and their compounds, and 44 (54%) too low for metals' oxides. It orders only 24 of 35 clear pairs of films rightly, and wrongly makes nitride faster than silica in dilute HF, and Ge slower than Si in H₂O₂.", "Water's own path also runs in such a bath, so a barrier above water's doesn't mean that this etchant slows the step."], "members": [{"member": "Si(OH)₃–OSi(OH)₃", "ωB97M-V": 90.8, "PBE0-D3(BJ)": 83.1, "r²SCAN-D4": 71.7, "LC-ωPBE-D3(BJ)": 89.5, "ωB97M-V in C-PCM": 92.7}, {"member": "Si(CH₃)₃–OSi(OH)₃", "ωB97M-V": 95.5, "PBE0-D3(BJ)": 96.2, "r²SCAN-D4": 90.8, "LC-ωPBE-D3(BJ)": 97.5, "ωB97M-V in C-PCM": 99.9}], "agreement": {"margin": 4.0, "all methods": {"on_each_member's_sign": {"agree": 2, "disagree": 0}, "on_each_pair's_order": {"agree": 1, "disagree": 0}}, "PBE0-D3(BJ) against ωB97M-V": {"on_each_member's_sign": {"agree": 2, "disagree": 0}, "on_each_pair's_order": {"agree": 1, "disagree": 0}, "mean_difference": -3.5, "mean_absolute_difference_as_percent_of_the_mean_size": 4.5, "mean_absolute_difference_in_changes_between_members_as_percent_of_their_mean_size": 178.7}, "r²SCAN-D4 against ωB97M-V": {"on_each_member's_sign": {"agree": 2, "disagree": 0}, "on_each_pair's_order": {"agree": 1, "disagree": 0}, "mean_difference": -11.9, "mean_absolute_difference_as_percent_of_the_mean_size": 12.8, "mean_absolute_difference_in_changes_between_members_as_percent_of_their_mean_size": 306.4}, "LC-ωPBE-D3(BJ) against ωB97M-V": {"on_each_member's_sign": {"agree": 2, "disagree": 0}, "on_each_pair's_order": {"agree": 1, "disagree": 0}, "mean_difference": 0.35, "mean_absolute_difference_as_percent_of_the_mean_size": 1.8, "mean_absolute_difference_in_changes_between_members_as_percent_of_their_mean_size": 70.2}, "ωB97M-V in C-PCM against ωB97M-V": {"on_each_member's_sign": {"agree": 2, "disagree": 0}, "on_each_pair's_order": {"agree": 1, "disagree": 0}, "mean_difference": 3.15, "mean_absolute_difference_as_percent_of_the_mean_size": 3.4, "mean_absolute_difference_in_changes_between_members_as_percent_of_their_mean_size": 53.2}}}]}